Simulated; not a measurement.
{"series": "Thermal ALD from TiI4 and SiHCl3 and then H2", "what_changes": "the film or its face", "about": "These values are gathered from the members' own records, and the series may have further members that aren't given here. A pair of members is compared in the methods that have both. The methods disagree on it if two put it in opposite orders, each by more than any stated margin, and it's otherwise too close to tell if one is within that margin. Signs are counted likewise. A percentage is null where the mean size is within the margin. Agreement between methods doesn't show that they're right.", "quantities": [{"quantity": "the width of the film's window of self-limited growth up to 400 °C, in K (25 for each temperature in it)", "methods_and_checks": ["Our own mean-field simulations of thermal ALD on one face of the film, every 25 °C from 50 to 650 °C, with rate constants from plane-wave DFT: rev-vdW-DF2's structures and vibrations, and each functional's single points. The model has only the film's own surface and buries free carbon only where a quantity says so, so it can miss the decomposition that ends a real window. It assumes that by-products never return, so that an uphill cycle can run, that a dose of Si or B limits itself, and that just one layer of a compound film can react in a cycle, and mixes freely. It also assumes that H and a co-reactant's own species don't crowd the precursor's, though in DFT's layers they do. Many windows rest on that, so a note gives rev-vdW-DF2's value with shared crowding where it differs. Each cycle has its own list of steps, whose choice can change a carbon-bearing precursor's growth hundreds of times, and decide whether there is any. A full layer can jam, since a step's products need their whole size in it, which can give a false lack of growth. Growth can be very sensitive to those sizes: making one residue 7% smaller cut one cycle's a hundredfold, and giving fragments that differ only in H their own sizes, in place of one, moved some onsets by over 200 K, in several functionals alike. Growth counts as the film's where it's near its composition, the precursor doesn't go on depositing with its residues, and no one foreign solid stays favoured, with over one atom a nm² of its foreign elements on the face, through all the doses (in unlimited growth, the precursor's) of the last cycle, or of most of the last ones where they swing. One usually is after some dose, so a real film may be impure. Growth doesn't count as self-limited where a longer dose of the precursor, or of a co-reactant with Al or Zn, was found to raise the deposit steeply, to several layers. All four functionals put every checked deposition from a halide, a carbonyl or RuO4 too far uphill, by about half of its enthalpy's mean size, so a lack of growth, or etching, may be false even where they agree. This model missed our pass mark against published processes (70% of each outcome right, and temperatures within 50 K, better than guessing their median and 75% in order). So did an earlier version, whose cases guided its changes. It ran at its own doses, on flat faces, and is fitted to no case, but wasn't built blind to any. Growth counted, self-limited or not, at any temperature that the paper tried, unless one foreign solid stayed favoured. The figures are rev-vdW-DF2's. Its new cases are too few for a pass. Of 6 processes that grew the metal, it grew it in 3, but all of those are just old cases with one more dose. In 6 that grew an oxide or a nitride, it grew no metal, but nothing else either. For 7 precursors, its temperatures of decomposition were a mean 219 K from the published ones (42% of the absolute temperature; +162 K with its sign), or 120 K (23%; +40 K) if their carbon can become graphite, against 85 K for guessing their median. Many of the published ones are only upper bounds, and one is disputed. On the old cases, which are no test of the changes, it grew the metal in 19 of the 24 that did (RPBE in 4, and rev-vdW-DF2 in 2 if every adsorbate crowds every other), and wrongly in 3 of the 11 that didn't. It was off by 78 K (16%; +58 K) in 18 lowest reported temperatures of growth, against 47 K for guessing, and by 267 K (50%; +255 K) in 8 of decomposition, or 126 K (24%; +37 K) with graphite, against 86 K. Temperatures outside 50 to 650 °C count as those ends, and without graphite 9 of the 15 precursors didn't decompose below 650 °C. Most of the processes that grew the metal burn the ligands of Ru, Rh or Ir, and none confirms the model's growth from a chloride, or of a silicide or an aluminide. The model also missed our pass mark on published processes for Co, Cu, Ni, Pt, W and four nitrides, with no silicide or aluminide among them. They were listed beforehand, but the model was then changed after runs on closely related cycles, and a few weren't calculated. In rev-vdW-DF2 it grew the metal in 13 of 15 that did (7 if every adsorbate crowds every other, and 4 in RPBE), though two of those were only a Cu precursor's own decomposition. The count stayed at 13 until more of nitrogen's steps were added, which made it 14, but that came after these results had been seen, so the gain is no test. It grew the metal in just 2 of 12 more that had been set aside as poorer tests. It grew a conducting nitride in 2 of 10 that did, and only from 450 °C. Of 28 that gave an oxide, another nitride or nothing, it wrongly grew the conductor in 11 (4 with that crowding), and nothing in 14. With O₂ or O₃ as the only co-reactant, all 12 processes of Co, Cu, Ni and W really gave oxides, but it gave the metal in 7. It was off by a mean 122 K (23% of the absolute temperature; +89 K with its sign) in 11 lowest reported temperatures of growth, most of all on the nitrides, against 79 K for guessing their median. In 11 temperatures of decomposition, many only bounds and none on Cu or Ni, it was off by 264 K (51%; +264 K), or 135 K (26%; +84 K) with graphite, against 66 K. Those figures count as 650 °C the 2 that didn't grow below that, and the 7 that didn't decompose (1 with graphite)."], "members": [{"member": "C49-TiSi₂(021)", "note": "Near or below the simulated amounts of Cl*, DFT's layers rebuild the face or react, so their saturation is unsure, and a real face may go on reacting.", "rev-vdW-DF2": 0.0, "r²SCAN+rVV10": 0.0, "optB88-vdW": 0.0, "RPBE": 0.0}, {"member": "C54-TiSi₂(111)", "note": "Near or below the simulated amounts of Cl* and Si*, DFT's layers rebuild the face or react, so their saturation is unsure, and a real face may go on reacting.", "rev-vdW-DF2": 0.0, "r²SCAN+rVV10": 0.0, "optB88-vdW": 0.0, "RPBE": 0.0}, {"member": "C54-TiSi₂(131)", "note": "With shared crowding, 75 K. TiI3 (which is assumed to be as volatile as TiBr3) leaves as fast as its vapour pressure in the model allows at 200 °C in optB88-vdW. That rate is an upper bound, and the pressure can be several powers of ten off, so any etching, onset or end of growth there is unsure. Up to 400 °C the film is etched as TiCl4 in only some functionals (400 °C in rev-vdW-DF2; 325 to 400 °C in optB88-vdW), so that may be their error. Up to 400 °C the film is etched as TiI3 (which is assumed to be as volatile as TiBr3) in only some functionals (325 to 400 °C in RPBE), so that may be their error.", "optB88-vdW": 0.0, "RPBE": 0.0}, {"member": "TiSi(210)", "note": "TiI3 (which is assumed to be as volatile as TiBr3) leaves as fast as its vapour pressure in the model allows at 200 °C in r²SCAN+rVV10. That rate is an upper bound, and the pressure can be several powers of ten off, so any etching, onset or end of growth there is unsure.", "rev-vdW-DF2": 0.0, "r²SCAN+rVV10": 0.0, "optB88-vdW": 0.0, "RPBE": 0.0}, {"member": "Ti₅Si₃(0001)", "note": "In RPBE the equations couldn't be integrated at some temperatures up to 400 °C, which count as giving no growth. In rev-vdW-DF2 at 275 to 400 °C a dose converts or removes nearly all of the main solid in the one layer within reach, so with a deeper reach it might go on.", "rev-vdW-DF2": 0.0, "r²SCAN+rVV10": 0.0, "optB88-vdW": 0.0, "RPBE": 0.0}]}]}